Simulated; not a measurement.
{"formula": "V11Al", "space_group": "Immm", "property": "altermagnetism and spin splitting", "method": {"name": "r²SCAN", "program": "dft", "known_error": "Its classing of a given order agreed with a second analysis for all 137 antiferromagnets in our tests, so it is as sure as the calculated order and structure."}, "notes": ["In the calculated order, spins are opposed in all of the V2–V2 pairs at 2.80 Å and in all of the V5–V5 pairs at 2.91 Å. An element's sites are numbered as they come in the structure. The real crystal's pattern can be another.", "The remaining notes are on the crystal's structure and ground state.", "r²SCAN can give a metal moments that are too large, or that the real one lacks, and can choose the wrong order."], "structure": {"cell": {"a": 4.263, "b": 6.03, "c": 12.776}, "sites": [["V", "2a", 0, 0, 0], ["V", "4h", 0, 0.268, 0.5], ["V", "4i", 0, 0, 0.3375], ["V", "4j", 0.5, 0, 0.1683], ["V", "8l", 0, 0.2431, 0.1725], ["Al", "2d", 0.5, 0, 0.5]], "relaxed_in": "r²SCAN", "starting_structure": "a guess, made by putting other elements into another crystal's structure, and relaxing or resizing it with learned potentials"}, "values": {"is_altermagnet": false, "largest_spin_moment_within_a_sphere_μB": 1.22}, "ground_state": {"method": "r²SCAN", "program": "dft", "energy_above_hull_meV_per_atom": 16, "magnetic_order": "antiferromagnetic"}, "notes_on_the_results": {"notes": ["It isn't an altermagnet, since an inversion takes one spin's atoms to the other's, which makes the two spins' bands the same at every k-point. None of the orders that were searched is one."]}}